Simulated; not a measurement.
{"formula": "Fr2NaLuCl6", "space_group": "Fm-3m", "property": "effective masses", "method": {"name": "r²SCAN+rVV10 without spin–orbit coupling or phonons, as the bare bands' conductivity masses, averaged over each edge's carriers at 300 K", "program": "The DFT code and BoltzTraP2 26.3.1", "known_error": "In our tests against HSE06 with spin–orbit coupling, r²SCAN's mean masses were 8% off for the electrons of 12 semiconductors and 13% off for the holes of nine, which were mostly too light."}, "notes": ["The distance to the next band is the least at one k-point, among the states within 0.1 eV of the edge.", "Spin–orbit coupling on its heavy atoms can change the masses markedly.", "Spin–orbit coupling splits a degenerate valence top, and in our tests on nine cubic crystals made the holes' density-of-states mass 1.8 times lighter.", "The remaining notes are on the crystal's structure and ground state.", "Nearly all the compounds of Fr from which the hull is built are copies of like elements' compounds, so a missing competing phase is likelier than usual.", "The gap of a halide in r²SCAN+rVV10 is typically 25 to 35% too narrow, by our tests."], "structure": {"cell": {"a": 10.618}, "sites": [["Fr", "8c", 0.25, 0.25, 0.25], ["Na", "4a", 0, 0, 0], ["Lu", "4b", 0.5, 0.5, 0.5], ["Cl", "24e", 0.2576, 0, 0]], "relaxed_in": "r²SCAN+rVV10", "starting_structure": "a guess, made by putting other elements into another crystal's structure, with its cell estimated from like compounds, by learned potentials and a fit to DFT's volumes"}, "values": {"electron_mass_mₑ": 1.5, "electron_density_of_states_mass_mₑ": 3.7, "effective_density_of_conduction_states_at_300_K_per_cm3": 1.8e+20, "conduction_bottom_at": "Γ", "distance_to_the_next_conduction_band_eV": 0.0, "hole_mass_mₑ": 2.6, "hole_density_of_states_mass_mₑ": 9.7, "effective_density_of_valence_states_at_300_K_per_cm3": 7.6e+20, "valence_top_at": "Γ", "distance_to_the_next_valence_band_eV": 0.0}, "ground_state": {"method": "r²SCAN+rVV10", "program": "dft", "energy_above_hull_meV_per_atom": 0, "magnetic_order": "none"}, "notes_on_the_results": {"notes": ["Three bands meet at the conduction bottom, to within 5 meV.", "Three bands meet at the valence top, to within 5 meV."]}, "run_times": {"this_property": ["r²SCAN+rVV10 single point with band energies, 3 runs (10 atoms, 3×3×3 k-mesh): from 24 s (bands at 1 k-point) to 28 s (bands at 16 k-points) on 4 vCPUs (Intel Xeon), summing to 79 s.", "r²SCAN+rVV10 single point with band energies, 4 runs (10 atoms, 3×3×3 k-mesh): from 14 s (bands at 76 k-points) to 46 s (bands at 320 k-points) on 16 vCPUs (Intel Xeon), summing to 2.0 min.", "BoltzTraP2, band interpolation and Boltzmann transport (10 atoms, 10 bands, 188 irreducible k-points): 7 s on 4 vCPUs (AMD EPYC).", "Together these used 38 vCPU-minutes."]}}